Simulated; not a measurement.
{"property": "nucleation of a metal on a surface: a small cluster, flat against heaped", "metal": "Ru", "atoms": 3, "substrate": "bare monoclinic HfO₂(-111)", "series": ["Ru clusters on bare monoclinic HfO₂(-111), by the number of atoms", "Clusters of 3 atoms on bare monoclinic HfO₂(-111), by the metal", "Clusters of 3 Ru atoms, by the substrate"], "slab": "The slab was cut from the bulk crystal, with 3 trilayers, of which the lowest is held. Its back is bare and relaxed. Its cell has 108 atoms.", "method": "Plane-wave PAW DFT, with a dipole correction, a 2×2 k-mesh and 0.03 eV of Gaussian smearing, from which the energies are extrapolated to none. r²SCAN+rVV10 (cutoff 570 eV) chose the structures. PBEsol (510 eV) and rev-vdW-DF2 (510 eV) relaxed those again wherever they give a value, with no wider search. All are on r²SCAN+rVV10's lattice. In the DFT code each final energy had a search for lower electronic states with collinear spins, which doesn't try every magnetic order. There is no spin–orbit, zero-point or thermal term, and no vibrations were calculated. The free atom is in each method's lowest state, which needn't be the real atom's.", "search": "The learned potentials PET-MAD-S v1.6.0 and PET-OMat-S v1.0.0 (with D3) and a third one relaxed 370 random, grown and altered starts, and any that split or came within 4.3 Å of its periodic image was dropped. r²SCAN+rVV10 at 450 eV on a 1×1 k-mesh shifted off Γ began to relax 21 of their low structures, and went on with 9, of which 3 had the full settings. A potential also chose some of the relaxations' steps, but every structure here ends on DFT's own forces (at most 0.06 eV/Å, or 0.08 in the other relaxed methods).", "definitions": "A cluster is heaped if an atom sits on top of others, or stands over 1.2 Å above one and clearly further from the slab, so an upright one counts. Any other is called flat, and can be tilted, puckered or even three-dimensional. Either may be a saddle. One under which a bond of the slab has parted counts apart, as reacted. Reactions, alloying and defects weren't searched for. But for their difference, the energies are of the lower of flat and heaped, and a positive binding is a gain.", "known_errors": "This method missed our own marks against measurements. In r²SCAN+rVV10, dimers' binding on metals had a median error of 47% (0.09 eV; always guessing the measured median gives 34%), too strong in 6 of 14, with the right sign in 10 of 11 changes over 0.1 eV. Lone atoms' binding, nearly all on metals, had a median error of 26% (0.53 eV; always guessing the measured median gives 15%), too strong in 21 of 26, with the right sign in 48 of 62 changes over 0.1 eV. Whether the flat cluster of six is the lower gave the observed wetting in 50 of 59 pairs, and wrongly said 'wets' in 9 and 'does not wet' in 0, while guessing that metals alone are wetted gets 50. No nitride, silica or passivated face was among these. A search of twice the effort from another seed, on 25 random pairs of this sort, ended over 0.1 eV lower for 8 of 129 structures and as much higher for 1 (by at most 1.2 eV, or 11% of that one's binding against free atoms). It found 6 forms that the first hadn't, and missed 3. With a denser mesh (and a metal one layer thicker) or a wider sheet, the binding per atom of 12 clusters of four against free atoms moved by at most 0.09 eV (2%). Heaped less flat moved by at most 0.11 eV (10% of its mean size), but for one case whose new search missed the lowest heap, by 2.0 eV.", "doubts": ["Some of these results are doubtful; see the notes after them."], "note": "Its flat form's atoms differ in height by 1.0 Å, so that form isn't a level layer.", "energies_eV": {"heaped less flat, for the whole cluster (positive if flat is lower)": {"r²SCAN+rVV10": -0.14, "PBEsol": 0.48, "rev-vdW-DF2": 0.34}, "binding per atom, against lone adatoms": {"r²SCAN+rVV10": 1.23, "PBEsol": 1.2, "rev-vdW-DF2": 1.18}, "binding of the last atom, against a lone adatom": {"r²SCAN+rVV10": 1.88, "PBEsol": 1.98, "rev-vdW-DF2": 1.95}, "energy per atom over the bulk metal": {"r²SCAN+rVV10": 2.95, "PBEsol": 3.17, "rev-vdW-DF2": 3.02}, "binding per atom, against free atoms": {"r²SCAN+rVV10": 3.72, "PBEsol": 4.6, "rev-vdW-DF2": 4.14}}, "agreement_on_the_sign": {"heaped less flat, for the whole cluster (positive if flat is lower)": "the methods disagree", "binding per atom, against lone adatoms": "all 3 methods agree"}, "structures_in_r²SCAN+rVV10": {"surface_cell_ang": [[11.87, 0.0], [-4.94, 11.03]], "flat": {"shape": "planar", "raised_atoms": 0, "distances_between_neighbours_ang": [2.25, 2.27, 2.82], "each_atom's_nearest_in_the_slab_ang": ["O 2.10, O 2.20", "O 2.04, O 2.09", "Hf 2.99, O 3.15"], "heights_over_the_clean_slab's_highest_atom_but_H_ang": [0.66, 0.56, 1.52], "largest_move_of_a_slab_atom_but_H_ang": 0.36, "bader_charge_e": 0.18, "atoms'_Hirshfeld_moments_muB": [0.1, 0.6, 1.3], "moment_of_the_cell_muB": 2.0, "highest_filled_and_lowest_empty_level_on_the_mesh_from_the_vacuum_eV": [-4.56, -3.48], "binding_within_the_cluster_lifted_off_and_frozen_eV": 6.11, "binding_of_that_frozen_cluster_to_the_slab_eV": 4.92, "distance_to_its_periodic_image_ang": 9.6, "atoms_from_its_middle_ang": ["Ru -0.51 -1.42 -0.26", "Ru -0.50 1.40 -0.35", "Ru 1.01 0.03 0.61"], "nearest_slab_atoms_ang": ["O -0.53 1.15 -2.38", "O -0.38 3.42 -0.86", "O -1.31 -1.32 -2.20", "O -0.92 -3.50 -0.86", "Hf 0.79 -0.72 -2.28", "Hf -2.51 0.46 -2.05", "Hf 0.86 2.75 -2.42", "O -3.06 2.62 -1.45", "Hf -2.62 -2.95 -1.87", "O 2.79 -1.20 -1.68", "O 1.12 -2.72 -2.87", "O -3.69 -1.11 -1.37"]}, "heaped": {"shape": "planar", "raised_atoms": 1, "distances_between_neighbours_ang": [2.34, 2.36, 2.51], "each_atom's_nearest_in_the_slab_ang": ["O 2.18, O 2.25", "O 2.14, O 2.33", "Hf 3.93"], "heights_over_the_clean_slab's_highest_atom_but_H_ang": [0.65, 0.76, 2.49], "largest_move_of_a_slab_atom_but_H_ang": 0.4, "bader_charge_e": 0.2, "atoms'_Hirshfeld_moments_muB": [1.5, 1.6, 2.7], "moment_of_the_cell_muB": 6.0, "highest_filled_and_lowest_empty_level_on_the_mesh_from_the_vacuum_eV": [-4.56, -3.41], "binding_within_the_cluster_lifted_off_and_frozen_eV": 6.51, "binding_of_that_frozen_cluster_to_the_slab_eV": 4.66, "distance_to_its_periodic_image_ang": 10.0, "atoms_from_its_middle_ang": ["Ru -0.15 1.24 -0.65", "Ru -0.43 -1.25 -0.54", "Ru 0.58 0.00 1.19"], "nearest_slab_atoms_ang": ["O -1.10 -1.19 -2.57", "O -0.35 1.24 -2.83", "O -0.16 3.41 -1.28", "O -0.74 -3.45 -1.25", "Hf 0.95 -0.57 -2.68", "Hf -2.31 0.60 -2.47", "Hf 1.05 2.83 -2.82", "Hf -2.41 -2.84 -2.26", "O -2.86 2.71 -1.85", "O -3.49 -0.99 -1.77"]}}, "lone_adatom": {"binding_against_the_free_atom_eV": {"r²SCAN+rVV10": 2.49, "PBEsol": 3.39, "rev-vdW-DF2": 2.95}, "in_r²SCAN+rVV10": {"each_atom's_nearest_in_the_slab_ang": ["O 2.03, O 2.08"], "heights_over_the_clean_slab's_highest_atom_but_H_ang": [0.27], "largest_move_of_a_slab_atom_but_H_ang": 0.63, "bader_charge_e": 0.13, "atoms'_Hirshfeld_moments_muB": [0.0], "moment_of_the_cell_muB": 0.0, "highest_filled_and_lowest_empty_level_on_the_mesh_from_the_vacuum_eV": [-4.64, -2.87]}}, "free_atom's_unpaired_electrons": {"r²SCAN+rVV10": 4.0, "PBEsol": 4.0, "rev-vdW-DF2": 4.0, "HSE06+D3(BJ)": 4.0}, "bulk_metal_cohesive_energy_eV": {"r²SCAN+rVV10": 6.67, "PBEsol": 7.77, "rev-vdW-DF2": 7.16}, "clean_slab_in_r²SCAN+rVV10": {"band_edges_from_the_vacuum_on_a_2x2_mesh_through_Gamma_eV": [-6.84, -2.35]}, "other_runs": "Those of the lone adatom, the clean slab and the other references are in this pair's record of two atoms, and each smaller cluster's in its own.", "notes_on_the_results": {"doubts": ["With 1 Ru a reacted structure lies lower in r²SCAN+rVV10, so the intact ones that the energies use are only metastable.", "The program questioned the state or energy of the lone adatom in HSE06+D3(BJ) (dispersion_reference_change) and the flat cluster of 2 in HSE06+D3(BJ) (dispersion_reference_change)."]}, "run_times": ["relaxations with a learned potential, and not DFT, 4 runs (111 atoms): 1 to 11 s each on one shared H100.", "search for a cluster's structures on the learned potential PET-MAD-S v1.6.0 (111 atoms): 731 s on 8 vCPUs (AMD EPYC).", "search for a cluster's structures on the learned potential PET-OMat-S v1.0.0 (111 atoms): 690 s on 8 vCPUs (AMD EPYC).", "r²SCAN+rVV10 points of a first look at a cluster, in the DFT code, 8 runs (111 atoms): 352 to 768 s each on 8 vCPUs (AMD EPYC).", "r²SCAN+rVV10 points of a first look at a cluster (first steps chosen on PET-MAD-S v1.6.0, corrected to them), in the DFT code, 4 runs (111 atoms): 472 to 672 s each on 8 vCPUs (AMD EPYC).", "r²SCAN+rVV10 points of a first look at a cluster (first steps chosen on PET-OMat-S v1.0.0, corrected to them), in the DFT code, 9 runs (111 atoms): 368 to 693 s each on 8 vCPUs (AMD EPYC).", "r²SCAN+rVV10 points that relax a cluster (first steps chosen on PET-OMat-S v1.0.0, corrected to them), in the DFT code, 5 runs (111 atoms): 205 to 632 s each on 8 vCPUs (AMD EPYC).", "r²SCAN+rVV10 points that relax a cluster (first steps chosen on PET-MAD-S v1.6.0, corrected to them), in the DFT code, 3 runs (111 atoms): 257 to 427 s each on 8 vCPUs (AMD EPYC).", "r²SCAN+rVV10 points that relax a cluster, in the DFT code (111 atoms): 298 s on 8 vCPUs (AMD EPYC).", "r²SCAN+rVV10 points that relax a cluster, with the search for lower states (first steps chosen on PET-MAD-S v1.6.0, corrected to them), in the DFT code (111 atoms): 1,061 s on 16 vCPUs (AMD EPYC).", "r²SCAN+rVV10 points that relax a cluster, with the search for lower states (first steps chosen on PET-OMat-S v1.0.0, corrected to them), in the DFT code, 2 runs (111 atoms): 1,244 to 1,804 s each on 16 vCPUs (AMD EPYC).", "PBEsol points that relax a cluster, with the search for lower states (first steps chosen on PET-MAD-S v1.6.0, corrected to them), in the DFT code (111 atoms): 633 s on 16 vCPUs (AMD EPYC).", "rev-vdW-DF2 points that relax a cluster, with the search for lower states (first steps chosen on PET-MAD-S v1.6.0, corrected to them), in the DFT code (111 atoms): 565 s on 16 vCPUs (AMD EPYC).", "r²SCAN+rVV10 single points of a cluster lifted off its slab, with the search for lower states, in the DFT code, 2 runs (3 atoms): 168 to 338 s each on 8 vCPUs (AMD EPYC).", "PBEsol points that relax a cluster, with the search for lower states (first steps chosen on PET-OMat-S v1.0.0, corrected to them), in the DFT code (111 atoms): 830 s on 16 vCPUs (AMD EPYC).", "rev-vdW-DF2 points that relax a cluster, with the search for lower states (first steps chosen on PET-OMat-S v1.0.0, corrected to them), in the DFT code (111 atoms): 862 s on 16 vCPUs (AMD EPYC)."]}